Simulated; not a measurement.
{"material": "Pnma Cr₃C(010) on P6₃/mmc InSe(0001)", "family": "metals on semiconductors and insulators", "design": {"substrate": "InSe", "film": "Cr3C", "fit": 1}, "method": "One abrupt interface between two stoichiometric slabs in vacuum, at 0 K, with the film strained to the substrate. Indices are on the axes of each space group's standard setting. Each crystal was relaxed beforehand in r²SCAN+rVV10 in VASP. The learned potential PET-MAD ranked its faces and endings, and with D3 chose the arrangement, and but for magnetic metals and some other magnets set the film's thinning and inner displacements and each slab's far face, which DFT holds as they are. r²SCAN+rVV10 in our DFT code (PAW, 480 eV, dipole correction) relaxed up to 6 Å on each side of the interface, and the same atoms of each slab alone, for up to three pairs of endings. The values are those of the pair with the highest work of separation less the cost of its two cuts, which is the potential's less what the bare slabs gain in DFT. Band edges are those of the unstrained bulk crystals in HSE06, plus any spin–orbit shift from r²SCAN in VASP, lined up by the atoms' potentials in each slab's middle, and followed to the interface along any field there.", "check_against_measurements": {"summary": "The barriers were compared with published measurements on 249 pairs, whatever face was measured and with a pair's two barriers related by its measured gap, and were 0.45 eV off for electrons and 0.53 for holes (root mean square), with the largest misses on wide gaps. Their differences between two substrates under one metal beat predicting none, though for electrons only narrowly without the gaps of over 5 eV, but those between two metals on one substrate didn't: they were 0.44 eV off against 0.38, though 70% of those measured at 0.2 eV or more had the right sign. The works were compared with those of 62 pairs, mostly from liquid drops on ceramics or glass and then raised by 28% (the median by which the solid metals' calculated surface energies exceed their liquids' measured surface tensions), and were 0.76 J/m² too high on average, most of all on nitrides, SiC and diamond, and their differences were worse than predicting none (1.04 against 0.54 J/m²). The dipole is unchecked. Where two metals' barriers were calculated to differ by 0.65 eV or more, the measured difference was typically a third of that, so a ranking of metals is the calculation's, and may not hold in real contacts. The 25 electron barriers that were calculated at 0.6 eV or less, with 1.5 eV or more for holes, were 0.5 eV too low on average. About a fifth of the library was added after this comparison: most of its magnets, ordered alloys and semimetals, every crystal of over 24 atoms, and those with Pr, Nd or a noble gas. Eleven electron barriers with those metals, seven of them Cr's, were then 0.77 eV off, or 0.43 without Cr on BN, which was 2.2 eV too low. Three more were stopped unfinished.", "properties": {"electron barrier": {"bar": "missed, with an error in a change of substrate of 0.63 eV, against a bar of 0.40 and 1.31 for predicting no change", "least_change_taken_as_resolved": "0.65 eV"}, "hole barrier": {"bar": "missed, with an error in a change of substrate of 0.80 eV, against a bar of 0.40 and 1.71 for predicting no change", "least_change_taken_as_resolved": "0.8 eV"}}, "failed": {"a barrier's change between two metals on one substrate": "an error of 0.44 eV, against a bar of 0.40 and 0.38 for predicting no change", "work of separation": "an error in a change of 1.04 J/m², against a bar of 0.45 and 0.54 for predicting no change"}}, "known_limit": "Against measurements of liquid metals on crystals with a gap, this method's works of separation did worse than predicting no change. They are those of ideal, clean faces, and can be many times the measured ones, above all on diamond, SiC and nitrides.", "warnings": ["Nothing tests how far the two crystals would react in time, or whether this interface could be grown. Other faces, endings or oxygen contents can give very different values."], "caution": "Some of these results are doubtful; see the notes after them.", "substrate": {"formula": "InSe", "space_group": "P6_3/mmc", "lattice_lengths_A": [4.026, 4.026, 16.911], "face": "(0001)", "cells_in_the_ending": 1, "outer_planes_before_relaxing": "Se, In at 1.3 Å", "on_the_relaxed_bare_face": "each element's outermost atom lies at a depth of 0.0 Å for Se and 1.3 Å for In", "hse06_gap_eV": 1.12, "r2scan_rvv10_gap_without_spin_orbit_coupling_eV": 0.81, "spin_orbit_coupling_included": true, "bare_ionisation_energy_eV": 5.69, "bare_electron_affinity_eV": 4.57}, "film": {"formula": "Cr3C", "space_group": "Pnma", "lattice_lengths_A": [5.187, 6.558, 4.47], "face": "(010)", "cells_in_the_ending": 1, "outer_planes_before_relaxing": "Cr₂, Cr₂ at 0.7 Å, Cr₂C₂ at 2.0 Å", "on_the_relaxed_bare_face": "each element's outermost atom lies at a depth of 0.0 Å for Cr and 1.8 Å for C", "note": "The lattice lengths are the unstrained crystal's, and the bare levels the strained film's.", "bare_work_function_eV": 4.58}, "fit": "4 cells of Cr₃C(010) on 7 of InSe(0001), with [10-2] along [5-4-10], in 98.2 Å² and 212 atoms; the film is strained by +3.2% and +2.7% in the plane and −2.6% along its normal", "values": {"electron_barrier_eV": 0.49, "hole_barrier_eV": 0.63, "work_of_separation_J_per_m2": 2.18, "shortest_distance_across_A": 2.36, "interface_dipole_eV": -0.48}, "standard_errors": {}, "definitions": {"electron_barrier_eV": "The substrate's conduction edge less the Fermi level.", "hole_barrier_eV": "The Fermi level less the substrate's valence edge.", "work_of_separation_J_per_m2": "The energy to part the interface into two relaxed slabs, with the film still strained.", "shortest_distance_across_A": "The shortest distance between an atom of the substrate and one of the film.", "interface_dipole_eV": "How far joining raises the film's levels against the substrate's, from where a common vacuum level puts them."}, "search": ["the learned potential PET-MAD, with D3's dispersion, relaxed 96 placings of 3 pairs of endings, and has a work of separation of 2.19 J/m² for this one", "InSe ends, before relaxing and in one cell of its face, in Se, In at 1.3 Å", "Cr₃C ends, before relaxing and in one cell of its face, in Cr₂, Cr₂ at 0.7 Å, Cr₂C₂ at 2.0 Å"], "other_endings": ["in the same DFT with Cr₃C ending in Cr₂, Cr₂C₂ at 1.3 Å, Cr₂ at 2.6 Å, which ranks 0.07 J/m² behind: electron barrier 0.51 eV, hole barrier 0.61 eV, dipole −0.77 eV and work of separation 2.29 J/m², with a bare work function of 4.31 eV for Cr₃C and Cr–Se nearest across (its joined cell's furthest atom, of In, moved 2.52 Å; less sure, for a rearranged joined cell)", "in the same DFT with Cr₃C ending in Cr₂C₂, Cr₂ at 1.3 Å, Cr₂ at 2.0 Å, which ranks 1.30 J/m² behind: electron barrier 0.18 eV, hole barrier 0.95 eV, dipole −0.73 eV and work of separation 0.87 J/m², with a bare work function of 4.01 eV for Cr₃C and Cr–Se nearest across (its joined cell's furthest atom, of In, moved 0.78 Å; less sure, for charge in r²SCAN's own bands)"], "bonding": "shortest distance across 2.36 Å (Cr–Se, the film's atom first); contacts within 1.17 times their covalent radii and 0.7 Å of both atoms' shortest: Cr–Se 26.5 per nm² at 2.36–2.93 Å, Cr–In 5.1 per nm² at 2.83–3.14 Å", "structure": {"cell_A": [[-2.013, 10.459, 0.0], [-8.051, -6.973, 0.0], [0.0, 0.0, 50.4]], "symbols": "Se In In Se Se In In Se Se In In Se Se In In Se Se In In Se Se In In Se Se In In Se Se In In Se Se In In Se Se In In Se Se In In Se Se In In Se Se In In Se Se In In Se Se In In Se Se In In Se Se In In Se Se In In Se Se In In Se Se In In Se Se In In Se Cr Cr C C Cr Cr Cr Cr Cr Cr C C Cr Cr Cr Cr Cr Cr C C Cr Cr Cr Cr Cr Cr C C Cr Cr Cr Cr Cr Cr C C Cr Cr Cr Cr Cr Cr C C Cr Cr Cr Cr Cr Cr C C Cr Cr Cr Cr Cr Cr C C Cr Cr Cr Cr Cr Cr C C Cr Cr Cr Cr Cr Cr C C Cr Cr Cr Cr Cr Cr C C Cr Cr Cr Cr Cr Cr C C Cr Cr Cr Cr Cr Cr C C Cr Cr Cr Cr Cr Cr C C Cr Cr Cr Cr Cr Cr C C Cr Cr Cr Cr Cr Cr C C Cr Cr Cr Cr", "substrate_atoms": 84, "positions_from_the_learned_potential_A": [[-6.03, -1.16, 7.6], [-4.02, -2.32, 8.87], [-4.03, -2.32, 11.67], [-6.04, -1.16, 12.94], [-4.03, -2.32, 16.07], [-6.04, -1.16, 17.34], [-6.04, -1.16, 20.13], [-4.03, -2.32, 21.39], [-6.04, -1.16, 24.52], [-4.01, -2.34, 25.8], [-4.44, -3.32, 28.44], [-6.24, -1.65, 29.86], [-8.04, 2.33, 7.6], [-6.03, 1.17, 8.87], [-6.04, 1.16, 11.67], [-8.05, 2.32, 12.94], [-6.04, 1.16, 16.07], [-8.05, 2.32, 17.34], [-8.05, 2.32, 20.13], [-6.04, 1.16, 21.39], [-8.05, 2.32, 24.52], [-6.06, 1.16, 25.71], [-6.07, 0.79, 28.52], [-7.44, 2.25, 30.39], [-4.02, 2.33, 7.6], [-2.01, 1.17, 8.87], [-2.01, 1.16, 11.67], [-4.03, 2.32, 12.94], [-2.01, 1.16, 16.07], [-4.03, 2.32, 17.34], [-4.03, 2.32, 20.13], [-2.01, 1.16, 21.39], [-4.03, 2.32, 24.52], [-2.01, 1.17, 25.73], [-1.32, 1.06, 28.39], [-3.74, 1.88, 29.35], [-6.03, 5.82, 7.6], [-4.02, 4.66, 8.87], [-4.03, 4.65, 11.67], [-6.04, 5.81, 12.94], [-4.03, 4.65, 16.07], [-6.04, 5.81, 17.34], [-6.04, 5.81, 20.13], [-4.03, 4.65, 21.39], [-6.04, 5.81, 24.52], [-4.06, 4.68, 25.79], [-2.95, 4.48, 28.36], [-5.15, 5.02, 30.02], [-8.04, -4.64, 7.6], [-8.05, 4.66, 8.87], [-8.05, 4.65, 11.67], [-8.05, -4.65, 12.94], [-8.05, 4.65, 16.07], [-8.05, -4.65, 17.34], [-8.05, -4.65, 20.13], [-8.05, 4.65, 21.39], [-8.05, -4.65, 24.52], [-8.06, 4.63, 25.97], [-6.46, -5.44, 28.99], [-1.0, 2.9, 30.82], [-2.01, 5.82, 7.6], [-8.05, -2.32, 8.87], [-8.05, -2.32, 11.67], [-2.01, 5.81, 12.94], [-8.05, -2.32, 16.07], [-2.01, 5.81, 17.34], [-2.01, 5.81, 20.13], [-8.05, -2.32, 21.39], [-2.01, 5.81, 24.52], [-8.06, -2.29, 25.66], [-8.08, -3.11, 28.23], [-1.55, 6.38, 30.11], [-2.01, -1.16, 7.6], [-2.01, 8.14, 8.87], [-2.01, 8.13, 11.67], [-2.01, -1.16, 12.94], [-2.01, 8.13, 16.07], [-2.01, -1.16, 17.34], [-2.01, -1.16, 20.13], [-2.01, 8.13, 21.39], [-2.01, -1.16, 24.52], [-2.01, 8.15, 25.92], [-2.09, 8.94, 28.83], [-2.76, -1.68, 29.98], [-1.92, -0.21, 42.78], [-4.52, -1.27, 42.78], [-5.74, 1.42, 42.8], [-6.48, -1.8, 42.79], [-6.66, -0.09, 41.86], [-4.08, 0.99, 41.86], [-3.17, -1.24, 40.96], [-5.72, -2.38, 40.96], [-7.8, -1.13, 39.83], [-5.26, 0.0, 39.83], [-4.09, -2.69, 39.77], [-3.24, 0.41, 39.76], [-5.72, -2.36, 38.53], [-3.17, -1.26, 38.54], [-4.08, 1.02, 37.83], [-6.63, -0.08, 37.82], [-1.99, -0.2, 36.58], [-4.54, -1.3, 36.58], [-5.7, 1.31, 36.58], [-6.59, -1.73, 36.58], [-6.66, -0.05, 35.4], [-4.06, 1.0, 35.4], [-3.1, -1.25, 34.65], [-5.74, -2.3, 34.61], [-7.82, -1.05, 33.41], [-5.26, 0.01, 33.41], [-4.1, -2.62, 33.41], [-3.24, 0.41, 33.47], [-5.67, -2.25, 32.21], [-3.08, -1.22, 32.29], [-3.97, 0.73, 31.47], [-6.48, 0.15, 31.52], [-5.95, -3.7, 42.78], [-0.5, 2.21, 42.78], [-1.72, 4.9, 42.8], [-2.45, 1.69, 42.79], [-2.63, 3.4, 41.86], [-8.1, -2.49, 41.86], [-7.2, -4.72, 40.96], [-1.69, 1.11, 40.96], [-3.77, 2.36, 39.83], [-1.23, 3.49, 39.83], [-8.11, -6.17, 39.77], [-7.27, -3.07, 39.76], [-1.69, 1.13, 38.53], [-7.19, -4.75, 38.54], [-8.11, -2.47, 37.83], [-2.6, 3.41, 37.82], [-6.01, -3.68, 36.58], [-0.52, 2.18, 36.58], [-1.67, 4.79, 36.58], [-2.57, 1.75, 36.58], [-2.6, 3.41, 35.36], [-8.1, -2.51, 35.34], [-7.17, -4.72, 34.55], [-1.67, 1.18, 34.58], [-3.78, 2.35, 33.4], [-1.25, 3.55, 33.27], [-8.08, -6.15, 33.34], [-7.23, -3.03, 33.33], [-1.71, 1.13, 32.27], [-7.15, -4.72, 32.16], [-8.03, -1.99, 31.51], [-3.33, 3.25, 31.4], [-8.97, -0.21, 42.78], [-3.52, 5.7, 42.78], [-2.72, -2.07, 42.8], [-5.47, 5.17, 42.79], [-5.65, 6.88, 41.86], [-3.07, 7.97, 41.86], [-2.17, 5.74, 40.96], [-4.71, 4.6, 40.96], [-6.79, 5.84, 39.83], [-4.25, 6.97, 39.83], [-3.08, 4.29, 39.77], [-2.24, 7.39, 39.76], [-4.71, 4.62, 38.53], [-2.16, 5.71, 38.54], [-3.08, 7.99, 37.83], [-5.62, 6.89, 37.82], [-9.03, -0.2, 36.58], [-3.54, 5.67, 36.58], [-2.68, -2.18, 36.58], [-5.59, 5.24, 36.58], [-5.67, 6.91, 35.37], [-3.06, 7.99, 35.36], [-2.13, 5.72, 34.64], [-4.73, 4.68, 34.67], [-6.86, 5.9, 33.35], [-4.27, 6.99, 33.35], [-3.12, 4.29, 33.45], [-2.21, 7.36, 33.41], [-4.78, 4.71, 32.35], [-2.25, 5.68, 32.28], [-2.99, 7.95, 31.47], [-5.63, 6.95, 31.48], [-4.94, 3.28, 42.78], [-7.54, 2.21, 42.78], [-6.75, -5.55, 42.8], [-9.5, 1.69, 42.79], [-9.68, 3.4, 41.86], [-7.1, 4.48, 41.86], [-6.19, 2.25, 40.96], [-8.74, 1.11, 40.96], [-2.77, 9.33, 39.83], [-8.28, 3.49, 39.83], [-7.11, 0.8, 39.77], [-6.26, 3.9, 39.76], [-8.73, 1.13, 38.53], [-6.18, 2.22, 38.54], [-7.1, 4.5, 37.83], [-9.65, 3.41, 37.82], [-5.01, 3.29, 36.58], [-7.56, 2.18, 36.58], [-6.7, -5.67, 36.58], [-9.61, 1.75, 36.58], [-9.67, 3.43, 35.35], [-7.1, 4.51, 35.37], [-6.14, 2.27, 34.64], [-8.76, 1.19, 34.59], [-2.74, 9.32, 33.23], [-8.27, 3.44, 33.32], [-7.1, 0.92, 33.43], [-6.3, 3.98, 33.44], [-8.73, 1.03, 32.14], [-5.94, 2.33, 32.31], [-7.15, 4.52, 31.42], [-9.49, 3.34, 31.41]], "relaxed_positions_A": [[-6.03, -1.16, 7.6], [-4.02, -2.32, 8.87], [-4.03, -2.32, 11.67], [-6.04, -1.16, 12.94], [-4.03, -2.32, 16.07], [-6.04, -1.16, 17.34], [-6.04, -1.16, 20.13], [-4.03, -2.32, 21.39], [-6.04, -1.16, 24.52], [-4.0, -2.32, 25.8], [-4.55, -3.27, 28.42], [-6.28, -1.65, 29.95], [-8.04, 2.33, 7.6], [-6.03, 1.17, 8.87], [-6.04, 1.16, 11.67], [-8.05, 2.32, 12.94], [-6.04, 1.16, 16.07], [-8.05, 2.32, 17.34], [-8.05, 2.32, 20.13], [-6.04, 1.16, 21.39], [-8.05, 2.32, 24.52], [-6.07, 1.16, 25.71], [-6.12, 0.82, 28.56], [-7.5, 2.26, 30.46], [-4.02, 2.33, 7.6], [-2.01, 1.17, 8.87], [-2.01, 1.16, 11.67], [-4.03, 2.32, 12.94], [-2.01, 1.16, 16.07], [-4.03, 2.32, 17.34], [-4.03, 2.32, 20.13], [-2.01, 1.16, 21.39], [-4.03, 2.32, 24.52], [-2.02, 1.17, 25.71], [-1.37, 1.11, 28.38], [-3.79, 1.92, 29.4], [-6.03, 5.82, 7.6], [-4.02, 4.66, 8.87], [-4.03, 4.65, 11.67], [-6.04, 5.81, 12.94], [-4.03, 4.65, 16.07], [-6.04, 5.81, 17.34], [-6.04, 5.81, 20.13], [-4.03, 4.65, 21.39], [-6.04, 5.81, 24.52], [-4.07, 4.67, 25.8], [-2.93, 4.49, 28.36], [-5.23, 5.04, 30.08], [-8.04, -4.64, 7.6], [-8.05, 4.66, 8.87], [-8.05, 4.65, 11.67], [-8.05, -4.65, 12.94], [-8.05, 4.65, 16.07], [-8.05, -4.65, 17.34], [-8.05, -4.65, 20.13], [-8.05, 4.65, 21.39], [-8.05, -4.65, 24.52], [-8.04, 4.61, 25.99], [-6.43, -5.49, 28.96], [-0.98, 2.83, 30.86], [-2.01, 5.82, 7.6], [-8.05, -2.32, 8.87], [-8.05, -2.32, 11.67], [-2.01, 5.81, 12.94], [-8.05, -2.32, 16.07], [-2.01, 5.81, 17.34], [-2.01, 5.81, 20.13], [-8.05, -2.32, 21.39], [-2.01, 5.81, 24.52], [-8.05, -2.28, 25.66], [-8.06, -3.16, 28.23], [-1.64, 6.34, 30.11], [-2.01, -1.16, 7.6], [-2.01, 8.14, 8.87], [-2.01, 8.13, 11.67], [-2.01, -1.16, 12.94], [-2.01, 8.13, 16.07], [-2.01, -1.16, 17.34], [-2.01, -1.16, 20.13], [-2.01, 8.13, 21.39], [-2.01, -1.16, 24.52], [-2.01, 8.15, 25.95], [-2.13, 8.99, 28.86], [-2.77, -1.71, 29.99], [-1.92, -0.2, 42.86], [-4.53, -1.26, 42.86], [-5.74, 1.43, 42.88], [-6.48, -1.79, 42.87], [-6.66, -0.08, 41.94], [-4.08, 1.01, 41.94], [-3.17, -1.22, 41.04], [-5.72, -2.36, 41.04], [-7.8, -1.12, 39.91], [-5.26, 0.01, 39.91], [-4.09, -2.67, 39.85], [-3.24, 0.43, 39.84], [-5.72, -2.35, 38.61], [-3.17, -1.25, 38.62], [-4.08, 1.03, 37.91], [-6.63, -0.07, 37.9], [-1.99, -0.18, 36.66], [-4.54, -1.29, 36.66], [-5.7, 1.32, 36.66], [-6.6, -1.72, 36.66], [-6.63, -0.05, 35.44], [-4.07, 1.04, 35.45], [-3.14, -1.25, 34.72], [-5.75, -2.33, 34.71], [-7.83, -1.09, 33.46], [-5.28, -0.01, 33.45], [-4.14, -2.6, 33.47], [-3.24, 0.4, 33.54], [-5.73, -2.26, 32.24], [-3.17, -1.21, 32.28], [-3.9, 0.8, 31.57], [-6.58, 0.18, 31.55], [-5.95, -3.68, 42.86], [-0.5, 2.23, 42.86], [-1.72, 4.92, 42.88], [-2.45, 1.7, 42.87], [-2.63, 3.41, 41.94], [-8.1, -2.48, 41.94], [-7.2, -4.71, 41.04], [-1.69, 1.12, 41.04], [-3.78, 2.37, 39.91], [-1.23, 3.5, 39.91], [-8.11, -6.16, 39.85], [-7.27, -3.06, 39.84], [-1.69, 1.14, 38.61], [-7.19, -4.74, 38.62], [-8.11, -2.46, 37.91], [-2.61, 3.42, 37.9], [-6.02, -3.67, 36.66], [-0.52, 2.2, 36.66], [-1.67, 4.8, 36.66], [-2.57, 1.76, 36.66], [-2.58, 3.41, 35.42], [-8.11, -2.49, 35.4], [-7.22, -4.72, 34.63], [-1.68, 1.16, 34.65], [-3.81, 2.34, 33.44], [-1.27, 3.54, 33.31], [-8.08, -6.17, 33.45], [-7.22, -3.05, 33.45], [-1.67, 1.1, 32.31], [-7.12, -4.73, 32.23], [-8.12, -2.01, 31.53], [-3.3, 3.34, 31.48], [-8.97, -0.2, 42.86], [-3.52, 5.71, 42.86], [-2.72, -2.06, 42.88], [-5.47, 5.19, 42.87], [-5.65, 6.9, 41.94], [-3.07, 7.98, 41.94], [-2.17, 5.75, 41.04], [-4.71, 4.61, 41.04], [-6.8, 5.86, 39.91], [-4.25, 6.99, 39.91], [-3.08, 4.3, 39.85], [-2.24, 7.4, 39.84], [-4.71, 4.63, 38.61], [-2.16, 5.72, 38.62], [-3.08, 8.0, 37.91], [-5.62, 6.91, 37.9], [-9.03, -0.18, 36.66], [-3.54, 5.68, 36.66], [-2.68, -2.17, 36.66], [-5.59, 5.25, 36.66], [-5.63, 6.91, 35.42], [-3.07, 8.02, 35.41], [-2.18, 5.73, 34.71], [-4.76, 4.66, 34.74], [-6.9, 5.91, 33.43], [-4.33, 6.97, 33.35], [-3.13, 4.3, 33.52], [-2.29, 7.36, 33.48], [-4.78, 4.72, 32.39], [-2.25, 5.67, 32.33], [-3.04, 7.92, 31.5], [-5.8, 7.02, 31.47], [-4.94, 3.29, 42.86], [-7.55, 2.23, 42.86], [-6.75, -5.54, 42.88], [-9.5, 1.7, 42.87], [-9.68, 3.41, 41.94], [-7.1, 4.49, 41.94], [-6.19, 2.26, 41.04], [-8.74, 1.12, 41.04], [-2.77, 9.34, 39.91], [-8.28, 3.5, 39.91], [-7.11, 0.81, 39.85], [-6.26, 3.91, 39.84], [-8.74, 1.14, 38.61], [-6.19, 2.24, 38.62], [-7.1, 4.52, 37.91], [-9.65, 3.42, 37.9], [-5.01, 3.3, 36.66], [-7.56, 2.2, 36.66], [-6.7, -5.65, 36.66], [-9.61, 1.76, 36.66], [-9.66, 3.42, 35.41], [-7.11, 4.54, 35.43], [-6.2, 2.27, 34.7], [-8.78, 1.13, 34.64], [-2.8, 9.31, 33.26], [-8.3, 3.38, 33.42], [-7.11, 0.9, 33.5], [-6.32, 4.0, 33.5], [-8.75, 1.02, 32.23], [-5.95, 2.34, 32.38], [-7.19, 4.54, 31.47], [-9.53, 3.33, 31.53]], "largest_force_eV_per_A": 0.041}, "notes_on_the_results": {"warnings": ["The joined cell has rearranged, moving an atom of Se in InSe by 1.5 Å, and another search could end elsewhere."]}, "run_times": ["structure search with the learned potential PET-MAD and D3 (212 atoms): 888 s on 16 vCPUs (AMD EPYC).", "r²SCAN+rVV10 potentials and edges of a bulk crystal in our DFT code (8 atoms): 8 s on 16 vCPUs (Intel Xeon).", "HSE06 band edges of a bulk crystal in our DFT code (8 atoms): 14 s on 16 vCPUs (Intel Xeon).", "r²SCAN+rVV10 relaxation of a slab in our DFT code, 7 runs (84 to 212 atoms): 65 to 3,017 s each on 16 vCPUs (Intel Xeon).", "r²SCAN+rVV10 single point of a slab in our DFT code, 3 runs (212 atoms): 640 to 727 s each on 60 vCPUs (AMD EPYC, Intel Xeon).", "r²SCAN+rVV10 single point of a slab in our DFT code, 4 runs (84 to 128 atoms): 114 to 484 s each on 16 vCPUs (Intel Xeon)."]}